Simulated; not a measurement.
{"material": "Cm InGa₃N₄(010) [wurtzite (11-20)] on Fddd Ag₂SO₄(001)", "family": "junctions of semiconductors and insulators", "design": {"substrate": "Ag2SO4", "film": "InGa3N4", "fit": 1}, "method": "One abrupt interface between two stoichiometric slabs in vacuum, at 0 K, with the film strained to the substrate. Indices are on the axes of each space group's standard setting. Each crystal was relaxed beforehand in r²SCAN+rVV10 in VASP. The learned potential PET-MAD ranked its faces and endings, and with D3 chose the arrangement, and but for magnetic metals and some other magnets set the film's thinning and inner displacements and each slab's far face, which DFT holds as they are. r²SCAN+rVV10 in our DFT code (PAW, 480 eV, dipole correction) relaxed up to 6 Å on each side of the interface, and the same atoms of each slab alone, for up to three pairs of endings. The values are those of the pair with the highest work of separation less the cost of its two cuts, which is the potential's less what the bare slabs gain in DFT. Band edges are those of the unstrained bulk crystals in HSE06, plus any spin–orbit shift from r²SCAN in VASP, lined up by the atoms' potentials in each slab's middle, and followed to the interface along any field there.", "check_against_measurements": {"summary": "The valence offsets were compared with published measurements on 103 pairs, whatever face was measured, and the conduction offsets on 40, many of them derived from measured gaps. They were 0.91 and 0.93 eV off (root mean square). Half of the valence offsets were within 0.38 eV, but 19 missed by over 1 eV, and the worst by 3.9 eV. Sorted afterwards, those with a face that is said to be made neutral by a partly filled plane, or with a warning of a field, did no better than predicting no change, and those with a gap of over 6 eV were about 1.2 eV off. The work and the dipole are unchecked. About a fifth of the library was added after this comparison: most of its magnets, ordered alloys and semimetals, every crystal of over 24 atoms, and those with Pr, Nd or a noble gas.", "properties": {"valence offset": {"bar": "missed, with a mean error in a change of 0.92 eV, against a bar of 0.35 and 1.76 for predicting no change", "least_change_taken_as_resolved": "0.95 eV"}, "conduction offset": {"bar": "missed, with a mean error in a change of 0.70 eV, against a bar of 0.35 and 1.42 for predicting no change", "least_change_taken_as_resolved": "0.95 eV"}}}, "known_limit": "Our DFT code often warns that a k-mesh, which is shifted off Γ, lacks the crystal's symmetry. For 107 bulk crystals with that warning, the HSE06 gaps were within 0.1 eV of VASP's. Its effect on the slabs is untested.", "warnings": ["InGa₃N₄ is a small ordered cell, which stands for a crystal whose mixed atoms are usually disordered. Its gap and band edges may differ from a random one's by a few tenths of an eV.", "Nothing tests how far the two crystals would react in time, or whether this interface could be grown. Other faces, endings or oxygen contents can give very different values."], "caution": "Some of these results are doubtful; see the notes after them.", "substrate": {"formula": "Ag2SO4", "space_group": "Fddd", "lattice_lengths_A": [5.774, 10.155, 12.617], "face": "(001)", "cells_in_the_ending": 1, "outer_planes_before_relaxing": "O₂, Ag₂S at 0.9 Å, O₂ at 1.7 Å", "on_the_relaxed_bare_face": "each element's outermost atom lies at a depth of 0.0 Å for O, 0.9 Å for Ag and 0.9 Å for S", "hse06_gap_eV": 3.16, "r2scan_rvv10_gap_without_spin_orbit_coupling_eV": 1.77, "spin_orbit_coupling_included": true, "bare_ionisation_energy_eV": 6.93, "bare_electron_affinity_eV": 3.77}, "film": {"formula": "InGa3N4", "space_group": "Cm", "lattice_lengths_A": [12.058, 3.263, 5.677], "face": "(010)", "cells_in_the_ending": 1, "outer_planes_before_relaxing": "InGa₃N₄, InGa₃N₄ at 1.6 Å", "on_the_relaxed_bare_face": "each element's outermost atom lies at a depth of 0.0 Å for N, 0.1 Å for In and 0.4 Å for Ga", "note": "The lattice lengths are the unstrained crystal's, and the bare levels the strained film's.", "hse06_gap_eV": 2.19, "r2scan_rvv10_gap_without_spin_orbit_coupling_eV": 1.36, "spin_orbit_coupling_included": true, "bare_ionisation_energy_eV": 6.11, "bare_electron_affinity_eV": 3.92}, "fit": "1 cell of InGa₃N₄(010) on 2 of Ag₂SO₄(001), with [001] along [100], in 58.6 Å² and 196 atoms; the film is strained by +1.7% and −4.8% in the plane and +1.1% along its normal", "values": {"valence_offset_eV": 1.0, "conduction_offset_eV": 0.02, "work_of_separation_J_per_m2": 1.25, "shortest_distance_across_A": 1.95, "interface_dipole_eV": 0.18, "alignment": "between types I and II, as the two conduction edges are nearly level"}, "standard_errors": {}, "definitions": {"valence_offset_eV": "The film's valence edge less the substrate's.", "conduction_offset_eV": "The film's conduction edge less the substrate's.", "work_of_separation_J_per_m2": "The energy to part the interface into two relaxed slabs, with the film still strained.", "shortest_distance_across_A": "The shortest distance between an atom of the substrate and one of the film.", "interface_dipole_eV": "How far joining raises the film's levels against the substrate's, from where a common vacuum level puts them."}, "search": ["the learned potential PET-MAD, with D3's dispersion, relaxed 32 placings, and has a work of separation of 1.17 J/m² for this one", "Ag₂SO₄ ends, before relaxing and in one cell of its face, in O₂, Ag₂S at 0.9 Å, O₂ at 1.7 Å", "InGa₃N₄ ends, before relaxing and in one cell of its face, in InGa₃N₄, InGa₃N₄ at 1.6 Å", "InGa₃N₄'s indices are on its ordered cell's axes, and its (010) is the (11-20) face of its parent wurtzite"], "other_endings": [], "bonding": "shortest distance across 1.95 Å (Ga–O, the film's atom first); contacts within 1.17 times their covalent radii and 0.7 Å of both atoms' shortest: Ga–O 3.4 per nm² at 1.95–1.98 Å, N–Ag 5.1 per nm² at 2.19–2.34 Å, In–O 1.7 per nm² at 2.30 Å, Ga–Ag 1.7 per nm² at 2.51 Å", "structure": {"cell_A": [[5.774, 0.0, 0.0], [0.0, 10.155, 0.0], [0.0, 0.0, 56.0]], "symbols": "O O Ag Ag S O O O O Ag Ag S O O O O Ag Ag S O O O O Ag Ag S O O O O Ag Ag S O O O O Ag Ag S O O O O Ag Ag S O O O O Ag Ag S O O O O Ag Ag S O O O O Ag Ag S O O O O Ag Ag S O O O O Ag Ag S O O In Ga Ga Ga N N N N In Ga Ga Ga N N N N In Ga Ga Ga N N N N In Ga Ga Ga N N N N In Ga Ga Ga N N N N In Ga Ga Ga N N N N In Ga Ga Ga N N N N In Ga Ga Ga N N N N In Ga Ga Ga N N N N In Ga Ga Ga N N N N In Ga Ga Ga N N N N In Ga Ga Ga N N N N In Ga Ga Ga N N N N In Ga Ga Ga N N N N", "substrate_atoms": 84, "positions_from_the_learned_potential_A": [[2.29, 1.65, 7.51], [0.59, 3.42, 7.51], [4.4, 4.31, 8.44], [4.27, 0.81, 8.44], [1.44, 2.54, 8.34], [2.32, 3.41, 9.2], [0.58, 1.67, 9.22], [4.92, 4.21, 10.8], [3.74, 0.87, 10.8], [2.84, 3.27, 11.58], [0.04, 1.81, 11.59], [2.89, 0.0, 11.66], [2.04, 0.87, 12.52], [0.84, 4.21, 12.52], [5.17, 1.67, 13.95], [3.49, 3.41, 13.95], [1.44, 4.38, 14.81], [1.44, 0.7, 14.81], [4.33, 2.54, 14.81], [5.17, 3.41, 15.67], [3.49, 1.67, 15.67], [2.04, 4.21, 17.11], [0.84, 0.87, 17.11], [5.77, 3.24, 17.97], [2.89, 1.84, 17.97], [5.77, 0.0, 17.97], [4.93, 0.87, 18.82], [3.73, 4.21, 18.82], [2.2, 1.42, 20.26], [0.77, 3.39, 20.28], [4.51, 4.44, 21.15], [4.27, 0.63, 21.15], [1.54, 2.43, 21.12], [2.57, 3.16, 21.89], [0.6, 1.73, 22.04], [5.06, 4.6, 24.13], [3.31, 0.63, 23.84], [2.33, 2.85, 25.44], [4.59, 2.51, 23.46], [2.15, 10.08, 24.39], [1.06, 0.93, 24.76], [1.73, 4.47, 24.19], [5.18, 6.73, 7.51], [3.48, 8.5, 7.51], [1.52, 9.39, 8.44], [1.38, 5.89, 8.44], [4.33, 7.62, 8.34], [5.21, 8.48, 9.2], [3.46, 6.75, 9.22], [2.03, 9.29, 10.8], [0.85, 5.94, 10.8], [5.73, 8.35, 11.58], [2.93, 6.89, 11.59], [5.77, 5.08, 11.66], [4.93, 5.95, 12.52], [3.73, 9.29, 12.52], [2.29, 6.75, 13.95], [0.6, 8.48, 13.95], [4.33, 9.46, 14.81], [4.33, 5.78, 14.81], [1.44, 7.62, 14.81], [2.29, 8.48, 15.67], [0.6, 6.75, 15.67], [4.93, 9.29, 17.11], [3.73, 5.95, 17.11], [2.89, 8.31, 17.97], [5.77, 6.92, 17.97], [2.89, 5.08, 17.97], [2.04, 5.95, 18.82], [0.84, 9.29, 18.82], [5.18, 7.0, 20.43], [3.12, 8.26, 20.46], [1.09, 9.32, 21.15], [1.5, 5.68, 21.02], [4.15, 7.61, 21.31], [4.74, 8.64, 22.22], [3.54, 6.53, 22.15], [1.6, 9.13, 23.43], [0.65, 6.28, 23.02], [5.36, 8.49, 24.62], [3.3, 6.59, 24.48], [0.56, 5.36, 24.16], [0.61, 6.26, 25.37], [2.5, 9.35, 25.62], [2.53, 6.01, 48.34], [0.9, 3.4, 48.01], [2.34, 0.87, 48.04], [0.83, 8.44, 47.93], [2.66, 3.98, 48.24], [0.71, 1.63, 48.49], [2.53, 9.19, 48.13], [0.55, 6.67, 48.32], [5.43, 1.01, 46.77], [3.58, 8.6, 46.62], [5.49, 6.03, 46.69], [3.57, 3.49, 46.63], [5.46, 9.08, 46.56], [3.7, 6.7, 46.73], [5.48, 4.06, 46.62], [3.41, 1.56, 46.61], [2.61, 6.08, 45.02], [0.7, 3.52, 44.95], [2.55, 0.94, 44.97], [0.66, 8.53, 44.94], [2.61, 3.97, 44.97], [0.76, 1.61, 45.04], [2.57, 9.13, 44.96], [0.55, 6.6, 45.0], [5.48, 0.99, 43.34], [3.56, 8.62, 43.34], [5.45, 6.02, 43.34], [3.53, 3.45, 43.34], [5.49, 9.04, 43.34], [3.68, 6.71, 43.34], [5.45, 4.06, 43.34], [3.44, 1.51, 43.34], [2.59, 6.06, 41.69], [0.68, 3.54, 41.69], [2.57, 0.94, 41.69], [0.65, 8.52, 41.69], [2.6, 3.96, 41.69], [0.79, 1.64, 41.69], [2.57, 9.14, 41.69], [0.55, 6.59, 41.69], [5.48, 0.99, 40.04], [3.56, 8.62, 40.04], [5.45, 6.02, 40.04], [3.53, 3.45, 40.04], [5.49, 9.04, 40.04], [3.68, 6.71, 40.04], [5.45, 4.06, 40.04], [3.44, 1.51, 40.04], [2.59, 6.06, 38.39], [0.68, 3.54, 38.39], [2.57, 0.94, 38.39], [0.65, 8.52, 38.39], [2.6, 3.96, 38.39], [0.79, 1.64, 38.39], [2.57, 9.14, 38.39], [0.55, 6.59, 38.39], [5.48, 0.99, 36.74], [3.56, 8.62, 36.74], [5.45, 6.02, 36.74], [3.53, 3.45, 36.74], [5.49, 9.04, 36.74], [3.68, 6.71, 36.74], [5.45, 4.06, 36.74], [3.44, 1.51, 36.74], [2.59, 6.06, 35.09], [0.68, 3.54, 35.09], [2.57, 0.94, 35.09], [0.65, 8.52, 35.09], [2.6, 3.96, 35.09], [0.79, 1.64, 35.09], [2.57, 9.14, 35.09], [0.55, 6.59, 35.09], [5.48, 0.99, 33.44], [3.56, 8.62, 33.44], [5.45, 6.02, 33.44], [3.53, 3.45, 33.44], [5.49, 9.04, 33.44], [3.68, 6.71, 33.44], [5.45, 4.06, 33.44], [3.44, 1.51, 33.44], [2.59, 6.06, 31.79], [0.68, 3.54, 31.79], [2.57, 0.94, 31.79], [0.65, 8.52, 31.79], [2.6, 3.96, 31.79], [0.79, 1.64, 31.79], [2.57, 9.14, 31.79], [0.55, 6.59, 31.79], [5.51, 0.99, 30.08], [3.57, 8.6, 30.17], [5.44, 6.03, 30.15], [3.58, 3.45, 30.24], [5.49, 9.05, 30.16], [3.65, 6.69, 30.09], [5.48, 4.06, 30.2], [3.45, 1.52, 30.15], [2.55, 6.11, 28.36], [0.75, 3.51, 28.57], [2.61, 0.94, 28.46], [0.63, 8.57, 28.46], [2.61, 4.03, 28.67], [0.82, 1.6, 28.37], [2.56, 9.14, 28.54], [0.53, 6.65, 28.52], [5.52, 0.98, 26.63], [3.64, 8.55, 27.03], [5.36, 5.96, 26.99], [3.84, 3.45, 27.35], [5.43, 9.09, 26.88], [3.63, 6.69, 26.65], [5.52, 4.09, 27.08], [3.52, 1.67, 26.89]], "relaxed_positions_A": [[2.29, 1.65, 7.51], [0.59, 3.42, 7.51], [4.4, 4.31, 8.44], [4.27, 0.81, 8.44], [1.44, 2.54, 8.34], [2.32, 3.41, 9.2], [0.58, 1.67, 9.22], [4.92, 4.21, 10.8], [3.74, 0.87, 10.8], [2.84, 3.27, 11.58], [0.04, 1.81, 11.59], [2.89, 0.0, 11.66], [2.04, 0.87, 12.52], [0.84, 4.21, 12.52], [5.17, 1.67, 13.95], [3.49, 3.41, 13.95], [1.44, 4.38, 14.81], [1.44, 0.7, 14.81], [4.33, 2.54, 14.81], [5.17, 3.41, 15.67], [3.49, 1.67, 15.67], [2.04, 4.21, 17.11], [0.84, 0.87, 17.11], [5.77, 3.24, 17.97], [2.89, 1.84, 17.97], [5.77, 0.0, 17.97], [4.93, 0.87, 18.82], [3.73, 4.21, 18.82], [2.15, 1.41, 20.2], [0.78, 3.44, 20.24], [4.5, 4.45, 21.19], [4.26, 0.66, 21.17], [1.53, 2.45, 21.08], [2.6, 3.14, 21.84], [0.57, 1.79, 21.99], [5.04, 4.63, 24.06], [3.31, 0.63, 23.74], [2.33, 2.87, 25.4], [4.63, 2.48, 23.59], [2.15, 10.1, 24.33], [1.07, 0.95, 24.68], [1.7, 4.45, 24.09], [5.18, 6.73, 7.51], [3.48, 8.5, 7.51], [1.52, 9.39, 8.44], [1.38, 5.89, 8.44], [4.33, 7.62, 8.34], [5.21, 8.48, 9.2], [3.46, 6.75, 9.22], [2.03, 9.29, 10.8], [0.85, 5.94, 10.8], [5.73, 8.35, 11.58], [2.93, 6.89, 11.59], [5.77, 5.08, 11.66], [4.93, 5.95, 12.52], [3.73, 9.29, 12.52], [2.29, 6.75, 13.95], [0.6, 8.48, 13.95], [4.33, 9.46, 14.81], [4.33, 5.78, 14.81], [1.44, 7.62, 14.81], [2.29, 8.48, 15.67], [0.6, 6.75, 15.67], [4.93, 9.29, 17.11], [3.73, 5.95, 17.11], [2.89, 8.31, 17.97], [5.77, 6.92, 17.97], [2.89, 5.08, 17.97], [2.04, 5.95, 18.82], [0.84, 9.29, 18.82], [5.15, 6.94, 20.37], [3.16, 8.31, 20.39], [1.15, 9.37, 21.14], [1.53, 5.69, 21.0], [4.16, 7.62, 21.25], [4.81, 8.64, 22.13], [3.51, 6.59, 22.12], [1.62, 9.11, 23.4], [0.64, 6.29, 22.95], [5.37, 8.5, 24.59], [3.29, 6.62, 24.43], [0.55, 5.37, 24.08], [0.62, 6.26, 25.31], [2.52, 9.41, 25.59], [2.55, 6.04, 48.3], [0.92, 3.43, 47.97], [2.36, 0.9, 47.99], [0.85, 8.47, 47.89], [2.67, 4.01, 48.2], [0.73, 1.66, 48.44], [2.55, 9.22, 48.08], [0.57, 6.7, 48.27], [5.45, 1.04, 46.73], [3.59, 8.63, 46.58], [5.51, 6.06, 46.65], [3.58, 3.52, 46.59], [5.48, 9.11, 46.51], [3.71, 6.73, 46.69], [5.5, 4.09, 46.58], [3.43, 1.59, 46.57], [2.63, 6.11, 44.98], [0.71, 3.55, 44.91], [2.56, 0.97, 44.92], [0.68, 8.56, 44.89], [2.63, 4.0, 44.92], [0.77, 1.65, 45.0], [2.59, 9.16, 44.92], [0.57, 6.63, 44.95], [5.5, 1.02, 43.3], [3.58, 8.65, 43.3], [5.47, 6.05, 43.3], [3.55, 3.48, 43.3], [5.51, 9.07, 43.3], [3.69, 6.74, 43.3], [5.47, 4.09, 43.3], [3.45, 1.55, 43.3], [2.61, 6.1, 41.65], [0.69, 3.57, 41.65], [2.58, 0.97, 41.65], [0.66, 8.55, 41.65], [2.62, 3.99, 41.65], [0.81, 1.67, 41.65], [2.58, 9.17, 41.65], [0.57, 6.62, 41.65], [5.5, 1.02, 40.0], [3.58, 8.65, 40.0], [5.47, 6.05, 40.0], [3.55, 3.48, 40.0], [5.51, 9.07, 40.0], [3.69, 6.74, 40.0], [5.47, 4.09, 40.0], [3.45, 1.55, 40.0], [2.61, 6.1, 38.35], [0.69, 3.57, 38.35], [2.58, 0.97, 38.35], [0.66, 8.55, 38.35], [2.62, 3.99, 38.35], [0.81, 1.67, 38.35], [2.58, 9.17, 38.35], [0.57, 6.62, 38.35], [5.5, 1.02, 36.7], [3.58, 8.65, 36.7], [5.47, 6.05, 36.7], [3.55, 3.48, 36.7], [5.51, 9.07, 36.7], [3.69, 6.74, 36.7], [5.47, 4.09, 36.7], [3.45, 1.55, 36.7], [2.61, 6.1, 35.05], [0.69, 3.57, 35.05], [2.58, 0.97, 35.05], [0.66, 8.55, 35.05], [2.62, 3.99, 35.05], [0.81, 1.67, 35.05], [2.58, 9.17, 35.05], [0.57, 6.62, 35.05], [5.5, 1.02, 33.4], [3.58, 8.65, 33.4], [5.47, 6.05, 33.4], [3.55, 3.48, 33.4], [5.51, 9.07, 33.4], [3.69, 6.74, 33.4], [5.47, 4.09, 33.4], [3.45, 1.55, 33.4], [2.61, 6.1, 31.75], [0.69, 3.57, 31.75], [2.58, 0.97, 31.75], [0.66, 8.55, 31.75], [2.62, 3.99, 31.75], [0.81, 1.67, 31.75], [2.58, 9.17, 31.75], [0.57, 6.62, 31.75], [5.53, 1.02, 30.04], [3.58, 8.63, 30.13], [5.46, 6.06, 30.1], [3.59, 3.48, 30.2], [5.5, 9.08, 30.12], [3.66, 6.72, 30.04], [5.49, 4.09, 30.15], [3.47, 1.55, 30.1], [2.57, 6.14, 28.31], [0.76, 3.53, 28.53], [2.62, 0.97, 28.41], [0.64, 8.6, 28.42], [2.62, 4.06, 28.62], [0.83, 1.63, 28.32], [2.57, 9.17, 28.5], [0.54, 6.68, 28.46], [5.54, 1.03, 26.58], [3.65, 8.58, 26.98], [5.37, 5.98, 26.94], [3.84, 3.48, 27.31], [5.44, 9.13, 26.84], [3.65, 6.72, 26.59], [5.54, 4.11, 27.02], [3.54, 1.7, 26.84]], "largest_force_eV_per_A": 0.069}, "notes_on_the_results": {"warnings": ["The joined cell has rearranged, moving an atom of O in Ag₂SO₄ by 1.5 Å, and another search could end elsewhere.", "Alone, the slab of Ag₂SO₄ has rearranged, moving an atom of O by 1.4 Å. Its bare levels are that slab's, and the work is measured against it."]}, "run_times": ["structure search with the learned potential PET-MAD and D3 (196 atoms): 1,127 s on 16 vCPUs (AMD EPYC).", "r²SCAN+rVV10 potentials and edges of a bulk crystal in our DFT code, 2 runs (8 to 14 atoms): 7 to 13 s each on 16 vCPUs (AMD EPYC).", "HSE06 band edges of a bulk crystal in our DFT code, 2 runs (8 to 14 atoms): 9 to 24 s each on 16 vCPUs (AMD EPYC, Intel Xeon).", "r²SCAN+rVV10 relaxation of a slab in our DFT code, 3 runs (84 to 196 atoms): 107 to 1,576 s each on 16 vCPUs (AMD EPYC, Intel Xeon).", "r²SCAN+rVV10 single point of a slab in our DFT code, 3 runs (84 to 196 atoms): 53 to 246 s each on 16 vCPUs (AMD EPYC, Intel Xeon)."]}